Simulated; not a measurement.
{"formula": "Cs2HPO3", "space_group": "Pnma", "property": "effective masses", "method": {"name": "r²SCAN without spin–orbit coupling or phonons, as the bare bands' conductivity masses, averaged over each edge's carriers at 300 K", "program": "The DFT code and BoltzTraP2 26.3.1", "known_error": "We have no test on bands as narrow as its holes', whose masses depend strongly on the functional, and whose real carriers often hop as small polarons, while in our tests the electrons' masses of 12 semiconductors were 8% off HSE06's."}, "notes": ["A carrier's mass is the harmonic mean over directions.", "The distance to the next band is the least at one k-point, among the states within 0.1 eV of the edge.", "A density-of-states mass gives the effective density of states at 300 K, and can lie under the conductivity mass where a band isn't parabolic.", "Values are capped at 50 mₑ. A heavier mass is only rough, and the interpolation's noise can make it far too light.", "Coordinates of k are in the reciprocal axes of the conventional cell.", "The remaining notes are on the crystal's structure and ground state.", "The gap in r²SCAN is typically 20 to 30% too narrow, by our tests."], "structure": {"cell": {"a": 8.261, "b": 6.415, "c": 11.029}, "sites": [["Cs", "4c", 0.0045, 0.25, 0.2203], ["Cs", "4c", 0.1645, 0.25, 0.581], ["H", "4c", 0.061, 0.25, 0.931], ["P", "4c", 0.2347, 0.25, 0.9179], ["O", "4c", 0.3007, 0.25, 0.0471], ["O", "8d", 0.2266, 0.5512, 0.3482]], "relaxed_in": "r²SCAN", "starting_structure": "a guess, made by putting other elements into another crystal's structure, and relaxing or resizing it with learned potentials"}, "values": {"electron_mass_mₑ": 1.7, "electron_masses_by_direction_mₑ": {"along a": 1.1, "along b": 1.9, "along c": 3.7}, "electron_density_of_states_mass_mₑ": 4.7, "effective_density_of_conduction_states_at_300_K_per_cm3": 2.6e+20, "conduction_bottom_at": "near k = (0.33, 0.2, 0)", "distance_to_the_next_conduction_band_eV": 0.0, "hole_mass_mₑ": 12, "hole_masses_by_direction_mₑ": {"along b": 6.6, "along c": 11, "along a": "over 50"}, "hole_density_of_states_mass_mₑ": 10, "effective_density_of_valence_states_at_300_K_per_cm3": 8.2e+20, "valence_top_at": "Γ", "distance_to_the_next_valence_band_eV": 0.0}, "ground_state": {"method": "r²SCAN", "program": "dft", "energy_above_hull_meV_per_atom": 0, "magnetic_order": "none"}, "notes_on_the_results": {"notes": ["Holes, whose edge lies at Γ: 6.61 mₑ along b, 11.2 along c and 51 along a, with a harmonic mean of 11.5. Their density-of-states mass, with all bands and valleys, is 10.2 mₑ. At the edge's own wavevector, the next band lies 0.05 eV lower. Among the states within 0.1 eV of the edge, that vertical distance falls to zero."]}, "run_times": {"this_property": ["r²SCAN single point with band energies, 6 runs (28 atoms, 18 k-points): from 15 s (bands at 24 k-points) to 1.8 min (bands at 320 k-points) on 16 vCPUs, summing to 5.5 min.", "r²SCAN single point with band energies (28 atoms, 18 k-points, bands at 2 k-points): 15 s on 4 vCPUs (Intel Xeon).", "BoltzTraP2, band interpolation and Boltzmann transport (28 atoms, 10 bands, 645 irreducible k-points): 11 s on 4 vCPUs (AMD EPYC).", "Together these used 90 vCPU-minutes."]}}